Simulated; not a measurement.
{"what": "One Ar atom of 25 eV hits a rearranged form of bare β-Si₃N₄(0001), along the normal, as an ion from a plasma would", "aimed_at": "point 1 of an evenly scattered sequence", "series": "Other records change one of the energy, the projectile, the angle, the aim and the surface.", "method": "Born–Oppenheimer dynamics on r²SCAN forces from plane-wave PAW DFT in VASP, at a cutoff of 400 eV, with the PAW files Si_GW, N_GW_new, H_GW and Ar_GW, the Γ point, Gaussian smearing of 0.08 eV and no dipole correction. Our script moved the atoms by velocity Verlet, with a varying time step. The slab was relaxed in r²SCAN, to forces of 0.02 eV/Å, and starts at rest, with no thermal or zero-point motion. The Ar arrives as a neutral atom with 25 eV far from the surface, and stands for an ion that has been neutralised on its way in. The atoms at the slab's back are on weak springs, with friction and a mass of at least 16 daltons, so that they take up the shock as a deep solid would. Atoms over 4.9 Å to the side of the first contact have a weaker friction, which takes up what would have spread sideways, unless the projectile has touched them or they're off their sites. Spin-polarised states are tried as atoms come loose. They're also tried every 70 steps while a bond is broken. If a trial's state is lower, and the atom or group that gains the moment is loose, that gets the difference back as motion, having been pulled back by too high a state. Otherwise the difference is lost. Whatever comes clear of the slab is taken out of the cell, and its energy is corrected for the rest of its way by calculating it and the slab apart. The run ends 60 fs after the last atom had 1 eV or was on its way out, or at a limit of time or steps. It goes on for up to 510 fs after the hardest collision while a halogen, or a projectile heavier than He, is driven in and most of the energy is potential, since it may then rebound. If a bond has changed, an atom other than H is over 2 Å from its place, or the slab has gained or lost an atom, it's then relaxed with its back held, which is a sudden quench.", "surface": "The slab was cut from the bulk crystal, with five atomic planes. Its lowest layers are held at the bulk's places, and their cut bonds are capped with H. Its top was annealed with the learned potential PET-MAD-S 1.6, and r²SCAN+rVV10 then chose among several forms. This is the cleaved face, whose threefold Si and twofold N atoms have states in the gap. The crystal's own narrow channels run straight through the slab, to its held back. All that, and any count in its name, describes the surface as it was first made. A further search with nothing added, on learned potentials and then in DFT, found a rearranged form, which is the start here. Its energy against the first, in eV a cell, is -1.51 in r²SCAN+rVV10, -1.93 in RPBE and -1.71 in rev-vdW-DF2. Back bonds broken: 3 Si–N. New ones: 9 Si–N. Pairs of tetrahedra that share an edge, which may be unusually reactive: 9, against 0 at first. A real surface needn't have this form. The cell is Si₄₅N₆₀H₁₈, over 150 Å², and 7.5 Å thick. Here only 60 atoms count as its back, and the rest are free.", "known_errors": "This is one trajectory, and no yield or mean. The first collision changes smoothly with the aim and the energy, but what leaves and what damage stays can change wholly with a shift of a few tenths of an Å, as a real surface's vibrations would bring. The surface is undamaged, where one under a plasma is soon disordered. The electrons stay in their ground state, so an ion's neutralisation energy and any heating of the electrons are left out. Along the part of its path that lies no more than 1 Å outside the slab, Lindhard and Scharff's formula puts the projectile's loss to them at 1.2 eV (5% of its energy), which is only a rough guide for so slow an atom, and ignores the slab's gap, which should lessen it. The usual cells' sizes and frictions were tested with the learned potential NEP89 and a ZBL repulsion, on 780 impacts of Ar at 25 to 75 eV on 13 surfaces, against cells of about 800 to 1,500 atoms, which for the amorphous ones were wider but no deeper. The projectile's fate was the same in 97%, and the energy that it kept differed by a mean 0.4% of the impact's. Where either cell lost an atom off its top, both lost as many in about 70%. The counts of broken bonds differed by 28% of their mean. This sort of impact hasn't been checked against measurements.", "depths": "Depths count down from the host's top, which is the highest atom of its own elements in the slab at rest, outside any loose molecule, and are negative above that. Bonds are judged by distance.", "first_atoms_near_the_line_of_flight_in_r²SCAN": [{"atom": "N", "depth_Å": 0.78, "off_the_line_by_Å": 1.78, "bonded_to": "3 Si", "its_shortest_bond_Å": 1.73, "Bader_charge_e": -2.25}, {"atom": "Si", "depth_Å": 1.86, "off_the_line_by_Å": 0.46, "bonded_to": "4 N", "its_shortest_bond_Å": 1.73, "Bader_charge_e": 3.04}, {"atom": "N", "depth_Å": 1.71, "off_the_line_by_Å": 1.51, "bonded_to": "3 Si", "its_shortest_bond_Å": 1.77, "Bader_charge_e": -2.27}, {"atom": "N", "depth_Å": 1.88, "off_the_line_by_Å": 1.54, "bonded_to": "3 Si", "its_shortest_bond_Å": 1.77, "Bader_charge_e": -2.28}], "outcome_in_r²SCAN": "The Ar is reflected, and keeps 4.25 eV (17.0% of its energy). Nothing else leaves within 208 fs. No bond is left broken or new.", "the_trajectory_in_r²SCAN": {"fs": 208, "steps": 91, "the_projectile's_greatest_depth_Å": 0.75, "its_closest_approaches_Å": {"N": 1.97, "Si": 1.58}, "what_came_clear": [{"what": "Ar", "through": "the top", "clear_after_fs": 139, "kinetic_energy_far_away_eV": 4.25, "degrees_from_the_normal": 6, "turned_by_degrees": 174, "cost_of_the_rest_of_its_way_when_taken_out_eV": 0.01}], "greatest_kinetic_energy_of_one_of_the_slab's_atoms_eV": {"Si": {"in_the_trajectory": 4.64, "from_a_head-on_collision_of_two_free_atoms": 24.24}, "N": {"in_the_trajectory": 3.02, "from_a_head-on_collision_of_two_free_atoms": 19.22}}, "where_the_energy_is_at_the_end_eV": {"the_motion_of_all_that_left": 4.25, "the_motion_of_all_that_stayed": 5.68, "potential_energy": 4.66, "taken_up_by_friction": 10.6, "lost_by_the_total's_error": -0.18}, "some_steps": {"columns": ["fs", "the projectile's depth, Å", "its kinetic energy, eV", "its nearest atom, Å", "the slab's kinetic energy, eV", "the potential energy, eV"], "rows": [[1.2, -2.12, 25.03, "N 3.40", 0.0, -0.03], [7.1, -1.47, 24.89, "N 2.87", 0.0, 0.11], [13.1, -0.82, 23.94, "N 2.41", 0.03, 1.02], [19.2, -0.18, 20.49, "Si 2.10", 0.36, 4.14], [26.4, 0.45, 9.94, "Si 1.61", 2.53, 12.57], [28.3, 0.56, 6.58, "Si 1.58", 4.22, 14.28], [42.3, 0.73, 2.42, "N 2.26", 9.66, 12.84], [58.6, 0.37, 3.18, "N 2.38", 5.96, 14.82], [74.4, -0.17, 3.32, "N 2.39", 5.15, 14.1], [89.1, -0.77, 3.92, "N 2.66", 4.87, 12.98], [117.0, -2.01, 4.26, "N 3.36", 7.32, 8.49], [130.8, -2.64, 4.26, "N 3.63", 8.65, 6.32], [171.0, null, null, null, 5.48, 6.97]]}}, "the_hardest_collision": {"about": "The step with the greatest force on the projectile, before anything had left. Its potential energy counts from the slab at rest and the projectile far away, and is a single point in each method on r²SCAN's structures.", "fs": 28.3, "depth_Å": 0.56, "nearest_atom": "Si", "distance_Å": 1.58, "r²SCAN_force_eV_per_Å": 36.3, "the_projectile's_kinetic_energy_eV": 6.58, "potential_energy_eV": {"r²SCAN": 14.28, "r²SCAN+rVV10": 14.08, "PBEsol": 13.58, "RPBE": 15.0, "HSE06": 14.27}, "the_methods'_spread": "1.42 eV, which is 6% of the impact's energy"}, "tests": [{"test": "The whole impact again in r²SCAN, with time steps half as long", "outcome": "The Ar is reflected, and keeps 4.29 eV (17.2% of its energy). Nothing else leaves within 205 fs. No bond is left broken or new.", "the_projectile's_greatest_depth_Å": 0.75, "the_fastest_recoil_eV": 4.74}], "starting_structure": {"about": "36 atoms at and beneath the first contact, relaxed in r²SCAN. All places are in Cartesian Å, with x and y from the aim, and z from the host's top. The line of flight crosses x = y = 0 at z = 1.99.", "cell": [[-6.579, 11.395, 0.0], [-13.158, 0.0, 0.0], [0.0, 0.0, 21.5]], "r²SCAN_gap_on_these_k-points_eV": 3.24, "atoms": ["N -2.62 2.99 0.00", "N 3.95 -0.81 0.00", "N 0.45 -3.38 -0.46", "N 0.45 4.22 -0.46", "N 2.87 1.80 -0.53", "N -3.71 -2.00 -0.53", "Si -1.06 3.11 -0.61", "Si 2.79 0.11 -0.66", "N 0.05 1.78 -0.78", "Si 1.53 2.92 -0.90", "N -1.05 -1.08 -1.71", "Si -0.14 0.44 -1.86", "N 1.54 -0.16 -1.88", "Si -2.77 -1.41 -1.93", "Si 3.81 2.39 -1.93", "Si -0.09 -2.56 -1.94", "N -3.85 -0.08 -1.99", "N 2.73 3.72 -1.99", "N -1.28 -3.78 -2.19", "N -1.28 3.81 -2.19", "N -0.73 1.16 -3.36", "Si 2.56 -2.91 -3.39", "Si -4.02 0.89 -3.39", "N 0.87 -2.59 -3.40", "N 3.31 1.48 -3.40", "N -3.27 -2.32 -3.40", "N 3.35 -1.38 -3.42", "N -3.23 2.42 -3.42", "Si 2.35 0.03 -3.44", "Si -1.55 2.71 -3.44", "Si -0.40 0.30 -4.86", "N 1.32 0.12 -4.86", "N -1.08 -1.29 -4.86", "Si -0.04 -2.67 -4.86", "Si -2.79 -1.50 -4.86", "N -3.49 0.09 -4.86"]}, "run_times": ["r²SCAN relaxation in VASP (123 atoms): 603 s on 32 vCPUs (Intel Xeon).", "single points of a free atom or molecule in VASP, in several spin states (r²SCAN) (1 atoms): 32 s on 16 vCPUs (AMD EPYC).", "a leg of a r²SCAN trajectory in VASP, 2 runs (124 atoms): 3,965 to 5,660 s each on 32 vCPUs (AMD EPYC, Intel Xeon).", "single points in VASP (r²SCAN, r²SCAN+rVV10, PBEsol, RPBE), 2 runs (123 to 124 atoms): 179 to 284 s each on 32 vCPUs (AMD EPYC).", "single points of a free atom or molecule in VASP, in several spin states (r²SCAN, r²SCAN+rVV10, PBEsol, RPBE) (1 atoms): 54 s on 16 vCPUs (AMD EPYC).", "r²SCAN single point in VASP, with Bader's charges by critic2 (123 atoms): 191 s on 32 vCPUs (Intel Xeon).", "single points in VASP (r²SCAN, HSE06), 2 runs (123 to 124 atoms): 520 to 649 s each on 32 vCPUs (AMD EPYC).", "single points of a free atom or molecule in VASP, in several spin states (r²SCAN, HSE06) (1 atoms): 52 s on 16 vCPUs (AMD EPYC)."]}